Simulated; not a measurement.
{"property": "how strain changes a point defect's energies", "host": "anatase TiO2", "formula": "TiO2", "defect": "Bi on a site of Ti", "symbol": "Bi_Ti", "method": "Plane-wave PAW DFT, in a supercell of 162 sites with one k-point away from Γ, Gaussian smearing of 0.01 eV and no symmetry, at 0 K and without vibrations, dispersion or spin–orbit coupling. Each charge starts from its own lowest site, structure and spin, which a search of many sites, rebonded shapes and random moves had found in r²SCAN and HSE06, without strain. HSE06 relaxed the atoms to 0.005 eV/Å without strain, and to 0.01 at each strain of the series. DD-r²SCAN and r²SCAN each moved the atoms again, without strain. Each method has its own lattice and elastic constants, and its cutoff's middle is 510 eV in HSE06, 570 eV in DD-r²SCAN and 570 eV in r²SCAN. DD-r²SCAN is a dielectric-dependent global hybrid on r²SCAN, whose 16.6% of exact exchange is the inverse of r²SCAN's optical permittivity. Each relaxed cell was searched for lower electronic states. A strained one starts from the unstrained structure and magnetic order, so another form may come lower under strain. Dipoles come from the stress less the perfect supercell's, averaged over the defect's own symmetry. Charged formation energies have Kumagai and Oba's correction, with r²SCAN's static permittivity and its slope in the strain. Their dipoles take the band edge's own slope, in place of the program's estimated offset.", "known_error": "Against measurements, and as a share of their mean size, HSE06 missed the volumes of 12 dopants in Si, Ge, GaAs and diamond by 20% on average, the pressure shifts of 16 levels in Si, Ge, GaAs and InP by 19%, and the traceless dipoles of 6 defects in Si and diamond by 26%, with every clear sign right. Most of those levels' shifts are largely the band's own. No other host was checked, and so no oxide or nitride.", "definitions": "Strain and stress are positive in tension. The conventional cell's a lies along x and its b in the plane of x and y, and tensors are listed as xx, yy, zz, yz, xz and xy. The elastic dipole is minus the formation energy's slope in the strain, with the atoms' chemical potentials fixed. The relaxation volume is that energy's slope in the pressure, where 1 Å³ is 6.24 meV/GPa. It's the crystal's change of volume at a fixed number of sites. An atom's listed neighbours are only its nearest, and may leave out bonds that are over about a tenth longer. A charged defect's values depend on where its electrons go, and have the Fermi level tied to the valence band's top unless they name the conduction band. Where a strain splits either edge, dipoles and slopes take its mean, while the series takes the highest valence state and the lowest conduction one. Under biaxial strain the crystal is a film on the named plane with a free face, and under uniaxial stress a bar along the named direction with free sides, both by linear elasticity. The values hold only for the printed form and its copies under the host's symmetry. Any form on an unlike site or along an unlike bond wasn't strained, though it can lie close in energy and have slopes of the other sign.", "notes": ["This host's static permittivity grows quickly under tension, and its inverse is extrapolated linearly, so charged states' values there are less sure.", "At a biaxial strain of -2% in HSE06, the charge -1 may have changed its form, as an atom moved 0.38 Å and its energy is 16 meV higher than the stresses account for."], "host_crystal": {"space_group": "I4_1/amd", "a_b_c_Å": {"HSE06": [3.759, 3.759, 9.586], "DD-r²SCAN": [3.758, 3.758, 9.541], "r²SCAN": [3.777, 3.777, 9.581]}, "volume_per_atom_Å3": {"HSE06": 11.29, "DD-r²SCAN": 11.23, "r²SCAN": 11.39}, "bulk_modulus_GPa": {"HSE06": 201, "DD-r²SCAN": 204, "r²SCAN": 189}, "elastic_constants_in_HSE06_GPa": {"C11": 371, "C12": 164, "C13": 159, "C33": 227, "C44": 53, "C66": 67}, "band_gap_eV": {"HSE06": 3.71, "DD-r²SCAN": 4.0, "r²SCAN": 2.52}, "gap_under_pressure_meV_per_GPa": {"HSE06": -1.3, "DD-r²SCAN": -1.5, "r²SCAN": -3.4}, "dipole_to_add_per_unit_charge_for_the_conduction_band_in_HSE06_eV": [3.4, 3.4, -2.6, 0.0, 0.0, 0.0]}, "states": [{"charge": 1, "net_spin_μB": 0, "structure_in_HSE06": {"point_group_within_0.1_Å": "-42m", "in_words": "One Bi has 6 O at 2.03 to 2.06 Å, and lies on a site of Ti, which in the perfect crystal has 6 neighbours at a mean 1.94 Å.", "nearest_atoms_Å": ["Bi 0.00 0.00 0.00", "O 1.97 0.00 0.49", "O 0.00 -1.97 -0.49", "O -1.98 0.00 0.49", "O 0.00 1.98 -0.49", "O 0.00 0.00 -2.06", "O 0.00 0.00 2.06"]}, "Bader_charges_and_volumes_in_HSE06": "Bi +2.79 e and 11.9 Å³; the perfect host's O -1.23 e and 13.6 Å³; the perfect host's Ti +2.45 e and 6.8 Å³", "elastic_dipole_eV": {"HSE06": [15.0, 15.0, 15.1, 0.0, 0.0, 0.0], "DD-r²SCAN": [15.0, 15.0, 15.0, 0.0, 0.0, 0.0], "r²SCAN": [15.2, 15.2, 15.1, 0.0, 0.0, 0.0]}, "relaxation_volume_Å3": {"HSE06": 12.0, "DD-r²SCAN": 11.8, "r²SCAN": 12.8}, "relaxation_volume_with_the_Fermi_level_at_the_conduction_band_Å3": {"HSE06": 11.8, "DD-r²SCAN": 11.6, "r²SCAN": 12.3}, "slopes_of_the_formation_energy": {"meV_per_%_of_biaxial_strain": {"(0 0 1)": {"HSE06": -88, "DD-r²SCAN": -90, "r²SCAN": -84}}, "meV_per_%_of_strain_under_uniaxial_stress": {"[1 0 0]": {"HSE06": -35, "DD-r²SCAN": -36, "r²SCAN": -34}}}}, {"charge": -1, "net_spin_μB": 0, "structure_in_HSE06": {"point_group_within_0.1_Å": "-42m", "in_words": "One Bi has 6 O at 2.17 to 2.30 Å and 2 Ti at 3.15 Å, and lies on a site of Ti, which in the perfect crystal has 6 neighbours at a mean 1.94 Å. The host's other largest moves are O by 0.32 Å and O by 0.32 Å.", "nearest_atoms_Å": ["Bi 0.00 0.00 0.00", "O 2.08 -0.03 0.61", "O 0.03 -2.08 -0.61", "O -2.08 -0.03 0.61", "O 0.03 2.08 -0.61", "O 0.01 -0.01 -2.30", "O 0.01 -0.01 2.30", "Ti 1.89 -0.01 2.51", "Ti 0.01 -1.89 -2.51"]}, "Bader_charges_and_volumes_in_HSE06": "Bi +2.14 e and 15.8 Å³", "elastic_dipole_eV": {"HSE06": [28.1, 28.1, 24.5, 0.0, 0.0, 0.0], "DD-r²SCAN": [28.1, 28.1, 24.5, 0.0, 0.0, 0.0], "r²SCAN": [26.7, 26.7, 22.8, 0.0, 0.0, 0.0]}, "relaxation_volume_Å3": {"HSE06": 20.6, "DD-r²SCAN": 20.3, "r²SCAN": 20.4}, "relaxation_volume_with_the_Fermi_level_at_the_conduction_band_Å3": {"HSE06": 20.8, "DD-r²SCAN": 20.5, "r²SCAN": 20.9}, "slopes_of_the_formation_energy": {"meV_per_%_of_biaxial_strain": {"(0 0 1)": {"HSE06": -220, "DD-r²SCAN": -220, "r²SCAN": -202}}, "meV_per_%_of_strain_under_uniaxial_stress": {"[1 0 0]": {"HSE06": -87, "DD-r²SCAN": -88, "r²SCAN": -82}}}}], "levels": [{"transition": "(+1/-1)", "above_the_valence_band_eV": {"HSE06": 2.69, "DD-r²SCAN": 2.89, "r²SCAN": 1.9}, "growth_of_its_distance_from_the_valence_band_meV_per_GPa": {"HSE06": 27, "DD-r²SCAN": 26, "r²SCAN": 24}, "growth_of_its_distance_from_the_conduction_band_meV_per_GPa": {"HSE06": -28, "DD-r²SCAN": -28, "r²SCAN": -27}}], "agreement_of_the_methods": "Each of the defect's volumes and slopes has 3 methods. Of the 10 that aren't close to zero, they agree on every sign, and their range is a median 7% of the largest size. They agree on the order of the charges' volumes.", "series_in_HSE06": {"hydrostatic_pressure": {"volume_change_%": [-1.5, 0.0, 1.5], "pressure_GPa": [3.09, 0.0, -2.93], "band_gap_eV": [3.703, 3.708, 3.711], "charge_+1": {"change_in_formation_energy_meV": [228, 0, -223], "the_same_at_the_conduction_band_meV": [224, 0, -220], "mean_distance_from_Bi_to_its_6_nearest_O_Å": [2.035, 2.043, 2.052]}, "charge_-1": {"change_in_formation_energy_meV": [390, 0, -389], "mean_distance_from_Bi_to_its_6_nearest_O_Å": [2.2, 2.212, 2.224]}, "(+1/-1)_above_the_valence_band_eV": [2.767, 2.686, 2.603]}, "biaxial_strain_on_(0 0 1)": {"strain_%": [-2.0, -1.0, 0.0, 1.0, 2.0], "stress_GPa": [-6.25, -3.12, 0.0, 3.17, 6.36], "volume_change_per_unit_strain": 0.6, "band_gap_eV": [3.934, 3.819, 3.708, 3.61, 3.522], "rise_of_the_valence_top_beyond_its_mean_slope_meV": [-16, -7, 0, -5, -17], "charge_+1": {"change_in_formation_energy_meV": [175, 86, 0, -94, -194], "the_same_at_the_conduction_band_meV": [401, 197, 0, -192, -380], "mean_distance_from_Bi_to_its_6_nearest_O_Å": [2.034, 2.039, 2.043, 2.049, 2.056]}, "charge_-1": {"change_in_formation_energy_meV": [437, 228, 0, -212, -433], "mean_distance_from_Bi_to_its_6_nearest_O_Å": [2.214, 2.206, 2.212, 2.219, 2.229]}, "(+1/-1)_above_the_valence_band_eV": [2.817, 2.757, 2.686, 2.627, 2.567]}, "uniaxial_stress_along_[1 0 0]": {"strain_%": [-1.0, 0.0, 1.0], "stress_GPa": [-2.52, 0.0, 2.47], "volume_change_per_unit_strain": 0.24, "band_gap_eV": [3.755, 3.708, 3.671], "rise_of_the_valence_top_beyond_its_mean_slope_meV": [-5, 0, -3], "charge_+1": {"change_in_formation_energy_meV": [35, 0, -35], "the_same_at_the_conduction_band_meV": [82, 0, -72], "mean_distance_from_Bi_to_its_6_nearest_O_Å": [2.041, 2.043, 2.046]}, "charge_-1": {"change_in_formation_energy_meV": [96, 0, -80], "mean_distance_from_Bi_to_its_6_nearest_O_Å": [2.21, 2.212, 2.215]}, "(+1/-1)_above_the_valence_band_eV": [2.717, 2.686, 2.664]}}, "run_times": ["HSE06 relaxation and search for lower states of the perfect supercell, in the DFT code (162 atoms): 39 s on one H200.", "HSE06 relaxation and search for lower states, in the DFT code, 2 runs (162 atoms): 36 to 49 s each on one H100.", "HSE06 relaxations and searches for lower states under strain of the perfect supercell, in the DFT code, 3 runs (162 atoms): 61 to 113 s each on one H200.", "HSE06 relaxations and searches for lower states under strain, in the DFT code, 2 runs (162 atoms): 274 to 278 s each on one H100.", "DD-r²SCAN relaxation and search for lower states of the perfect supercell, in the DFT code (162 atoms): 51 s on one H200.", "DD-r²SCAN relaxation and search for lower states, in the DFT code, 2 runs (162 atoms): 61 to 87 s each on one H100.", "r²SCAN relaxation and search for lower states of the perfect supercell, in the DFT code (162 atoms): 199 s on 8 vCPUs (AMD EPYC).", "r²SCAN relaxation and search for lower states, in the DFT code, 2 runs (162 atoms): 358 to 1,006 s each on 8 vCPUs (AMD EPYC, Intel Xeon)."]}